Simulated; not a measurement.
{"formula": "AgMnCrS4", "space_group": "Imma", "property": "plasma frequency and Fermi velocity", "method": {"name": "r²SCAN", "program": "The DFT code and BoltzTraP2 26.3.1", "known_error": "In our tests on 28 metals, its plasma frequencies missed the measured ones by 13% in the median and were mostly too high, most of all in the magnets Fe and FeSn, at 1.7 and 2.6 times the measured."}, "notes": ["BoltzTraP2 interpolated the bands from 343 irreducible k-points. The sums over the Fermi surface are at 300 K, without spin–orbit coupling. The plasma frequency is Drude's, unscreened. All electrons are taken to have one mean free path λ, which isn't calculated. Correlations that make electrons heavier are left out.", "These are the figures of the magnetic order that is given, and can change much with that order.", "The remaining notes are on the crystal's structure and ground state.", "Without a U, r²SCAN can turn an insulating sulfide or selenide with moments into a metal, as r²SCAN did GaV₄S₈ in our tests, though most such metals had no gap in HSE06 either.", "r²SCAN can give a metal moments that are too large, or that the real one lacks, and can choose the wrong order."], "caution": "Some of these results are doubtful; see the notes after them.", "structure": {"cell": {"a": 7.204, "b": 7.177, "c": 10.096}, "sites": [["Ag", "4e", 0, 0.25, 0.6218], ["Mn", "4c", 0.25, 0.25, 0.25], ["Cr", "4a", 0, 0, 0], ["S", "8h", 0, 0.0302, 0.2381], ["S", "8i", 0.2209, 0.25, 0.0156]], "relaxed_in": "r²SCAN", "starting_structure": "a guess, made by putting other elements into another crystal's structure, and relaxing or resizing it with learned potentials"}, "values": {"plasma_frequency_eV": 0.92, "rms_fermi_velocity_1e5_m_per_s": 2.11, "resistivity_times_mean_free_path_1e-16_ohm_m2": 139, "lowest_plasma_frequency_eV": 0.84, "highest_plasma_frequency_eV": 1.02, "resistivity_times_mean_free_path_along_best_axis_1e-16_ohm_m2": 128, "resistivity_times_mean_free_path_along_worst_axis_1e-16_ohm_m2": 150, "spin_polarisation_of_current_percent": 100}, "ground_state": {"method": "r²SCAN", "program": "dft", "energy_above_hull_meV_per_atom": 0, "magnetic_order": "ferromagnetic"}, "notes_on_the_results": {"notes": ["The plasma frequency is 1.02 eV along b, 0.89 along a and 0.84 along c, with a root mean square of 0.92.", "The resistivity times λ is 128 × 10⁻¹⁶ Ω m² along b, 142 along a and 150 along c, with a harmonic mean of 139.", "The mean plasma frequency is 0.92 eV for the majority spin and 0.04 eV for the minority spin, which add in squares. In these sums the two spins have 0.13 and 0.00 states per eV and atom. With one relaxation time, the current's spin polarisation is 100%, in favour of the majority spin.", "In this method it has few carriers, whose number rests on a slight overlap of the bands, so these figures are only rough."]}, "run_times": {"this_property": ["r²SCAN single point with band energies, 5 runs (14 atoms, 384 k-points, spin-polarised): from 26 s (bands at 58 k-points) to 74 s (bands at 343 k-points) on 16 vCPUs (AMD EPYC), summing to 4.0 min.", "BoltzTraP2, band interpolation and Boltzmann transport, 3 runs (14 atoms, 8 bands): from 3 s (125 irreducible k-points) to 4 s (343 irreducible k-points) on 4 vCPUs (AMD EPYC), summing to 11 s.", "Together these used 64 vCPU-minutes."]}}